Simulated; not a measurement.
{"formula": "Sc2InSn2", "space_group": "P4/mbm", "property": "Bader charges", "method": {"name": "r²SCAN, with Bader's analysis of the density", "program": "our DFT code", "known_error": "In our tests on over 100 crystals, our DFT code's and VASP's mean charges of an element differed by 0.01 e in the median, and by about 0.3 e at most, in perchlorates, where our DFT code's match a calculation with all the electrons."}, "notes": ["A Bader charge is not an oxidation state: in a salt it's usually smaller, and in an alloy it also counts how the atoms share the space.", "Our own script averages the atoms' charges, and gives any maximum of the density on a bond between two like atoms of a non-metal or metalloid to those atoms.", "Electrons between the atoms, as in an electride, count as an atom's unless the density has a maximum there.", "The values leave out spin–orbit coupling."], "structure": {"cell": {"a": 7.584, "c": 4.149}, "sites": [["Sc", "4g", 0.1718, 0.6718, 0], ["In", "2b", 0, 0, 0.5], ["Sn", "4h", 0.3669, 0.8669, 0.5]], "relaxed_in": "r²SCAN", "starting_structure": "a guess, made by putting other elements into a known structure and scaling its cell"}, "values": {"mean_charges_e": {"Sc": 1.44, "In": -0.32, "Sn": -1.28}, "mean_basin_volumes_Å3": {"Sc": 13.5, "In": 28.7, "Sn": 31.8}}, "ground_state": {"method": "r²SCAN", "program": "our DFT code", "energy_above_hull_meV_per_atom": 137, "magnetic_order": "none"}, "run_times": {"this_property": ["Our DFT code, r²SCAN single point with Bader charges (10 atoms, 384 k-points): 31 s on 4 vCPUs (AMD EPYC)."]}}